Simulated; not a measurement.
{"material": "amorphous Si₄₅Y₃₉Ta₁₆ oxynitride with 25% N", "family": "silicate, aluminate and oxynitride glasses", "design": {"Al": 0, "Mg": 0, "Sr": 0, "La": 0, "Y": 39, "Sc": 0, "Ta": 16, "Ti": 0, "nitrogen": 25}, "nominal_atomic_percent": {"Si": 16.82, "Y": 14.58, "Ta": 5.98, "O": 46.97, "N": 15.66}, "method": "One small cell of this glass, which a learned potential quenched from the melt. r²SCAN in the DFT code relaxed the atoms without spin, in a cell whose volume the potential had set, and HSE06 was run on the result. A gap lies between a cell's highest filled and lowest empty levels at Γ, so tail and defect states count. The formation energy is from the elements' crystals and O₂ and N₂ molecules, with no correction. The quench is many orders of magnitude faster than any real melt's, and the glass has no hydrogen or pores, so a deposited film may be denser or lighter. This composition may crystallise, unmix or lose nitrogen when it is really melted.", "check_against_measurements": "None of these values has been checked against measurements.", "atoms_in_the_cell": {"N": 13, "O": 39, "Si": 14, "Ta": 5, "Y": 12}, "shows_crystalline_order": false, "formation_energy_ev_per_atom": -2.771, "r2scan_gap_ev": 3.31, "hse06_gap_ev": 4.242, "relaxation": {"converged": true, "steps": 11, "energy_change_ev": -0.334, "largest_force_left_ev_per_angstrom": 0.04}, "structure_from_the_learned_potential": {"cubic_cell_side_angstrom": 10.368, "positions_angstrom": {"N": [[1.345, 4.66, 5.317], [0.647, 2.467, 3.462], [5.064, 5.762, 0.173], [10.354, 10.229, 6.748], [2.824, 7.357, 3.839], [9.02, 0.155, 1.545], [6.386, 0.351, 2.511], [3.538, 0.56, 3.498], [1.038, 8.996, 1.906], [6.783, 0.574, 10.043], [3.743, 3.125, 4.35], [9.835, 2.867, 6.377], [7.21, 8.408, 0.741]], "O": [[0.074, 9.656, 9.661], [8.883, 2.408, 9.665], [7.121, 3.318, 4.989], [6.554, 7.438, 3.795], [2.869, 6.985, 0.746], [1.283, 3.507, 8.15], [9.665, 6.897, 0.151], [8.585, 8.354, 7.9], [7.197, 5.474, 8.733], [2.546, 5.56, 9.05], [9.81, 4.757, 3.041], [2.942, 9.729, 5.878], [2.984, 3.034, 10.063], [8.419, 8.573, 5.371], [10.003, 5.373, 7.419], [7.652, 0.234, 6.924], [6.837, 2.288, 7.921], [5.835, 0.964, 5.307], [4.114, 9.078, 2.004], [7.726, 5.96, 5.53], [7.69, 2.936, 2.529], [7.508, 5.645, 1.078], [1.705, 8.158, 7.407], [9.021, 7.197, 2.552], [6.534, 3.405, 10.264], [4.048, 5.649, 6.087], [2.041, 4.697, 2.846], [0.818, 4.292, 0.397], [5.035, 5.263, 3.338], [0.932, 1.278, 0.735], [2.217, 0.338, 8.26], [4.162, 1.163, 1.045], [1.922, 1.663, 5.934], [4.296, 7.596, 8.748], [6.089, 7.896, 6.478], [4.549, 1.914, 7.061], [0.825, 9.991, 4.299], [8.735, 0.871, 4.427], [5.33, 10.168, 7.878]], "Si": [[1.697, 9.751, 7.009], [0.754, 4.154, 3.809], [1.913, 4.129, 9.561], [7.117, 7.464, 5.312], [4.689, 0.214, 2.26], [0.207, 10.113, 0.841], [7.385, 10.153, 1.063], [6.513, 5.056, 10.143], [7.267, 2.102, 9.551], [8.319, 7.152, 1.066], [0.545, 4.177, 6.75], [8.791, 9.49, 6.747], [6.113, 0.983, 7.009], [3.733, 6.475, 9.819]], "Ta": [[2.371, 9.137, 3.354], [7.157, 1.722, 3.903], [3.453, 5.037, 4.449], [0.18, 1.522, 5.135], [3.714, 1.511, 5.29]], "Y": [[0.958, 6.465, 1.723], [3.853, 7.722, 6.547], [9.377, 9.201, 3.376], [7.935, 4.278, 6.967], [4.926, 7.074, 2.129], [6.453, 8.517, 8.783], [9.62, 2.767, 1.457], [0.007, 7.303, 8.521], [4.025, 1.208, 9.195], [2.619, 2.474, 2.002], [0.219, 1.36, 8.62], [7.465, 5.079, 3.465]]}}, "structure_relaxed_by_dft": {"cubic_cell_side_angstrom": 10.368, "positions_angstrom": {"N": [[1.359, 4.656, 5.318], [0.65, 2.473, 3.449], [5.063, 5.694, 0.16], [10.344, 10.216, 6.736], [2.739, 7.29, 3.79], [9.028, 0.154, 1.577], [6.38, 0.331, 2.514], [3.552, 0.569, 3.51], [1.037, 8.989, 1.909], [6.834, 0.508, 10.035], [3.712, 3.205, 4.27], [9.838, 2.81, 6.397], [7.187, 8.39, 0.776]], "O": [[0.037, 9.688, 9.673], [8.871, 2.387, 9.676], [7.132, 3.323, 4.966], [6.571, 7.413, 3.812], [2.887, 6.945, 0.726], [1.35, 3.474, 8.11], [9.646, 6.896, 0.171], [8.629, 8.318, 7.91], [7.258, 5.356, 8.78], [2.603, 5.555, 8.984], [9.79, 4.75, 3.059], [2.856, 9.644, 5.869], [3.004, 3.073, 10.089], [8.42, 8.565, 5.374], [10.002, 5.308, 7.421], [7.57, 0.104, 7.036], [6.835, 2.257, 7.934], [5.869, 0.99, 5.309], [4.092, 9.047, 2.045], [7.733, 5.955, 5.554], [7.727, 2.907, 2.517], [7.468, 5.656, 1.126], [1.679, 8.133, 7.504], [9.037, 7.212, 2.563], [6.516, 3.337, 10.303], [3.968, 5.745, 6.036], [1.99, 4.707, 2.807], [0.808, 4.36, 0.3], [4.983, 5.336, 3.342], [0.932, 1.299, 0.745], [2.163, 0.351, 8.216], [4.154, 1.102, 1.006], [1.951, 1.733, 5.876], [4.35, 7.636, 8.83], [6.103, 7.909, 6.499], [4.549, 1.982, 7.032], [0.835, 10.06, 4.258], [8.725, 0.868, 4.446], [5.232, 10.216, 7.872]], "Si": [[1.657, 9.692, 7.015], [0.747, 4.158, 3.814], [1.943, 4.145, 9.516], [7.111, 7.454, 5.33], [4.681, 0.194, 2.255], [0.209, 10.138, 0.847], [7.399, 10.137, 1.1], [6.519, 4.993, 10.166], [7.264, 2.062, 9.558], [8.318, 7.142, 1.096], [0.556, 4.128, 6.738], [8.794, 9.457, 6.751], [6.055, 1.01, 7.008], [3.759, 6.451, 9.812]], "Ta": [[2.386, 9.134, 3.342], [7.179, 1.721, 3.883], [3.382, 5.252, 4.383], [0.242, 1.506, 5.111], [3.75, 1.642, 5.219]], "Y": [[0.995, 6.506, 1.738], [3.878, 7.778, 6.681], [9.391, 9.208, 3.391], [7.925, 4.269, 6.986], [5.059, 7.095, 2.049], [6.537, 8.713, 8.778], [9.663, 2.802, 1.429], [10.363, 7.216, 8.542], [3.925, 1.247, 9.143], [2.694, 2.48, 2.045], [0.163, 1.342, 8.579], [7.493, 5.052, 3.503]]}}, "run_times": ["a learned potential's quench at 7 K/ps in LAMMPS, 4 melts to a run, 4 runs (399 to 401 atoms): 2,726 to 4,546 s each on 4 vCPUs (AMD EPYC, Intel Xeon).", "a learned potential's quench of 6 small cells in LAMMPS (83 atoms): 291 s on 4 vCPUs (AMD EPYC).", "r²SCAN relaxation, 6 runs (83 atoms): 76 to 144 s each on 16 vCPUs (AMD EPYC, Intel Xeon).", "r²SCAN single point, 6 runs (83 atoms): 9 to 27 s each on 16 vCPUs (Intel Xeon).", "HSE06 single point, 6 runs (83 atoms): 15 to 53 s each on 16 vCPUs (AMD EPYC, Intel Xeon)."]}